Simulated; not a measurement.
{"formula": "BiAuO3", "space_group": "Pbcm", "property": "orbital make-up of the electronic states", "method": {"name": "r²SCAN, with Löwdin's projections of the states", "program": "our DFT code", "known_error": "In our tests on 61 crystals, our DFT code and VASP agreed within 0.05 eV on a centre and 1 point on a share nine times in ten, but another choice of orbitals often changes a share by 10 to 60% of itself, and typically moves a centre by 0.1 eV, or by 0.3 for an early metal's d and 0.7 for a metal's p."}, "notes": ["Our DFT code projects the states on free atoms' orbitals, made orthogonal by Löwdin's method, and our own script averages over energy, so counts and shares are approximate.", "A shell's centre is the mean energy of the middle 80% of its filled states, over all its element's atoms, and its marks are the means around their 10% and 90% points. Its count includes its share of the bonds, so a formally empty shell has one too.", "What a shell has below the lowest energy that is counted, as in the 2s bands of N, O and F, is left out, so its count can be short.", "Energies are from the valence-band top, and states are counted down to −12 eV, or −17 for Bi 6s. A shell may have gaps between its marks, so its centre is a mean and needn't be a level. Weight in a distant band can pull a mark far out, and the centre too.", "The shares of the highest filled and the lowest empty state are means over any states that are degenerate with them. Those within 0.3 eV can differ, since a flatter band nearby can outweigh that state.", "The rest of the states lies in shells that aren't named, such as most elements' outer s, or in no orbital, as between the atoms. Most metals' empty p shells aren't projected on, so their neighbours' counts and shares take in part of that weight.", "These states are calculated without spin–orbit coupling, which would split Au 5d and Bi 6p."], "caution": "The crystal's structure or ground state is in some doubt; see the notes after the results.", "structure": {"cell": {"a": 4.057, "b": 13.06, "c": 5.599}, "sites": [["Bi", "4d", 0.2044, 0.0765, 0.25], ["Au", "4d", 0.4119, 0.8293, 0.25], ["O", "4c", 0.3461, 0.25, 0], ["O", "8e", 0.2299, 0.5732, 0.5109]], "relaxed_in": "r²SCAN", "starting_structure": "a guess, made by putting other elements into another crystal's structure, and relaxing or resizing it with learned potentials"}, "values": {"filled_shells": {"Bi 6s": {"electrons_per_atom": 1.8, "centre_eV": -9.18, "lower_mark_eV": -11.0, "upper_mark_eV": -2.0}, "Bi 6p": {"electrons_per_atom": 1.3, "centre_eV": -4.5, "lower_mark_eV": -7.0, "upper_mark_eV": -2.1}, "Au 5d": {"electrons_per_atom": 8.8, "centre_eV": -4.86, "lower_mark_eV": -7.3, "upper_mark_eV": -2.1}, "O 2p": {"electrons_per_atom": 5.0, "centre_eV": -3.78, "lower_mark_eV": -7.3, "upper_mark_eV": -1.5}}, "shares_within_0.3_eV_of_the_valence_band_top_percent": {"O 2p": 66, "Au 5d": 18, "Bi 6s": 12, "Bi 6p": 2, "the rest": 2}, "shares_within_0.3_eV_of_the_conduction_band_bottom_percent": {"O 2p": 42, "Au 5d": 36, "Bi 6p": 11, "Bi 6s": 1, "the rest": 10}, "shares_of_the_highest_filled_state_percent": {"O 2p": 67, "Au 5d": 17, "Bi 6s": 12, "Bi 6p": 2, "the rest": 1}, "shares_of_the_lowest_empty_state_percent": {"Au 5d": 35, "O 2p": 33, "Bi 6p": 18, "Bi 6s": 1, "the rest": 13}}, "ground_state": {"method": "r²SCAN", "program": "our DFT code", "energy_above_hull_meV_per_atom": 5, "magnetic_order": "none"}, "notes_on_the_results": {"notes": ["The remaining notes are on the crystal's structure and ground state.", "In our tests on compounds of Rh, Ir, Pd, Pt or Au with oxygen or a halogen, so narrow a gap in r²SCAN was typically 45 to 65% narrower than HSE06's, which may itself be too wide."]}, "run_times": {"this_property": ["Our DFT code, r²SCAN single point with density of states (20 atoms, 90 k-points, 700-point k-mesh for the density of states): 29 s on 16 vCPUs (AMD EPYC)."]}}